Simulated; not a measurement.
{"formula": "RaMg2(AsO4)2", "space_group": "R-3", "property": "orbital make-up of the electronic states", "method": {"name": "r²SCAN, with Löwdin's projections of the states", "program": "our DFT code", "known_error": "In our tests on 61 crystals, our DFT code and VASP agreed within 0.05 eV on a centre and 1 point on a share nine times in ten, but another choice of orbitals often changes a share by 10 to 60% of itself, and typically moves a centre by 0.1 eV, or by 0.3 for an early metal's d and 0.7 for a metal's p."}, "notes": ["Our DFT code projects the states on free atoms' orbitals, made orthogonal by Löwdin's method, and our own script averages over energy, so counts and shares are approximate.", "A shell's centre is the mean energy of the middle 80% of its filled states, over all its element's atoms, and its marks are the means around their 10% and 90% points. Its count includes its share of the bonds, so a formally empty shell has one too.", "What a shell has below the lowest energy that is counted, as in the 2s bands of N, O and F, is left out, so its count can be short.", "Energies are from the valence-band top, and states are counted down to −12 eV, or −17 for As 4s. A shell may have gaps between its marks, so its centre is a mean and needn't be a level. Weight in a distant band can pull a mark far out, and the centre too.", "The shares of the highest filled and the lowest empty state are means over any states that are degenerate with them. Those within 0.3 eV can differ, since a flatter band nearby can outweigh that state.", "The empty d shell of Ra is projected on for the shares, and not for the counts.", "The d shell of Ra is wide enough to take in part of the neighbours' states, so its weight in the filled states can be too high.", "The values leave out spin–orbit coupling.", "The remaining notes are on the crystal's structure and ground state.", "Nearly all the compounds of Ra from which the hull is built are copies of like elements' compounds, so a missing competing phase is likelier than usual.", "The gap in r²SCAN is typically 20 to 30% too narrow, by our tests."], "caution": "Some of these results are doubtful; see the notes after them.", "values": {"filled_shells": {"As 4s": {"electrons_per_atom": 0.5, "centre_eV": -8.01, "lower_mark_eV": -8.5, "upper_mark_eV": -7.4}, "As 4p": {"electrons_per_atom": 1.2, "centre_eV": -4.38, "lower_mark_eV": -5.4, "upper_mark_eV": -2.5}, "O 2p": {"electrons_per_atom": 5.1, "centre_eV": -2.04, "lower_mark_eV": -5.4, "upper_mark_eV": -0.4}}, "shares_within_0.3_eV_of_the_valence_band_top_percent": {"O 2p": 96, "Ra 6d": 1, "As 4p": 1, "the rest": 3}, "shares_within_0.3_eV_of_the_conduction_band_bottom_percent": {"O 2p": 18, "As 4s": 16, "As 4p": 1, "the rest": 64}, "shares_of_the_highest_filled_state_percent": {"O 2p": 97, "the rest": 3}, "shares_of_the_lowest_empty_state_percent": {"O 2p": 16, "As 4s": 15, "As 4p": 1, "the rest": 68}}, "structure": {"cell": {"a": 5.018, "c": 24.172}, "sites": [["Ra", "3a", 0, 0, 0], ["Mg", "6c", 0, 0, 0.1695], ["As", "6c", 0, 0, 0.4288], ["O", "6c", 0, 0, 0.36], ["O", "18f", 0.0064, 0.3495, 0.2154]], "relaxed_in": "r²SCAN", "starting_structure": "a guess, made by putting other elements into another crystal's structure, with its cell estimated from like compounds, by learned potentials and a fit to DFT's volumes"}, "ground_state": {"method": "r²SCAN", "program": "our DFT code", "energy_above_hull_meV_per_atom": 0, "magnetic_order": "none"}, "notes_on_the_results": {"notes": ["The rest of the states lies in shells that aren't named, such as most elements' outer s, or in no orbital, as between the atoms. At the conduction-band bottom it is so large that the named shells are a poor description. Most metals' empty p shells aren't projected on, so their neighbours' counts and shares take in part of that weight."]}, "run_times": {"this_property": ["Our DFT code, r²SCAN single point with density of states, 2 runs (13 atoms, 6×6×6 k-mesh, 13×13×13 k-mesh for the density of states): 17 to 49 s each on 16 vCPUs.", "Of these, the runs added for the analysis of the shells (methods run: r²SCAN) used 13 vCPU-minutes.", "Of these, the runs added for the analysis of the band edges (methods run: r²SCAN) used 4.5 vCPU-minutes.", "A calculation may also rest on runs that weren't added for it."]}}